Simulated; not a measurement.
{"material": "Pnma Ca₃SiO(110) on P-3m1 AgBiS₂(0001)", "family": "junctions of semiconductors and insulators", "design": {"substrate": "AgBiS2", "film": "Ca3SiO", "fit": 1}, "method": "Our DFT code. r²SCAN+rVV10 with PAW at 480 eV and a dipole correction, on two stoichiometric slabs that meet at one interface, in vacuum. A metal's slab is about 12 Å thick, and another's about 18 to 22 Å, or less in the densest crystals. The learned potential PET-MAD, with D3, thins the strained film, relaxes each slab's far face, and searches the placings of a few stored endings. It moves a magnetic metal, and some other magnets, only as a whole, and those thin as a usual metal does. For up to three pairs of endings, DFT then relaxes up to 6 Å on each side of the interface, with the rest of the film rigid, and the same atoms of each slab alone. The values are those of the pair with the highest work of separation less the cost of its two cuts, which is the potential's less what the bare slabs gain in DFT. Band edges are the unstrained bulk crystals' in HSE06, plus spin–orbit shifts from r²SCAN in VASP where an element is as heavy as Cu (in a magnet, only with Se, Br, Te or I). They are lined up by the atoms' potentials in each slab's middle, and followed to the interface along any field there. Where a metal's carriers enter r²SCAN's own bands, they are read just behind the relaxed atoms. The crystals were relaxed once beforehand in VASP's r²SCAN+rVV10, and PET-MAD ranked their faces.", "check_against_measurements": {"summary": "The valence offsets were compared with published measurements on 103 pairs, whatever face was measured, and the conduction offsets on 40, many of them derived from measured gaps. They were 0.91 and 0.93 eV off (root mean square). Half of the valence offsets were within 0.38 eV, but 19 missed by over 1 eV, and the worst by 3.9 eV. Sorted afterwards, those with a face that is said to be made neutral by a partly filled plane, or with a warning of a field, did no better than predicting no change, and those with a gap of over 6 eV were about 1.2 eV off. The work and the dipole are unchecked. About a fifth of the library was added after this comparison: most of its magnets, ordered alloys and semimetals, every crystal of over 24 atoms, and those with Pr, Nd or a noble gas.", "properties": {"valence offset": {"bar": "missed, with a mean error in a change of 0.92 eV, against a bar of 0.35 and 1.76 for predicting no change", "least_change_taken_as_resolved": "0.95 eV"}, "conduction offset": {"bar": "missed, with a mean error in a change of 0.70 eV, against a bar of 0.35 and 1.42 for predicting no change", "least_change_taken_as_resolved": "0.95 eV"}}}, "no_result": "The band edges of bulk AgBiS₂ couldn't be calculated, so no DFT was run on the interface. The electrons did not reach self-consistency.", "run_times": ["r²SCAN+rVV10 potentials and edges of a bulk crystal in our DFT code, 2 runs (12 to 20 atoms): 5 to 6 s each on 16 vCPUs (AMD EPYC).", "HSE06 band edges of a bulk crystal in our DFT code (12 atoms): 21 s on 16 vCPUs (Intel Xeon).", "a step, with no result: 388 s on 16 vCPUs (AMD EPYC).", "HSE06 band edges of a bulk crystal in our DFT code (20 atoms): 9 s on 60 vCPUs (AMD EPYC).", "structure search with the learned potential PET-MAD and D3 (234 atoms): 1,193 s on 16 vCPUs (AMD EPYC)."]}